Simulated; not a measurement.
{"property": "migration barrier, by several methods", "host": "GaP", "host_structure": "zinc-blende", "defect": "interstitial Sn", "charge": 0, "unpaired_electrons": 0, "definition": "The highest point of the lowest path that was found on which the guest can travel without end in at least one direction, counted from the defect's lowest form (a form is a relaxed local minimum), at a fixed charge and spin. As for diffusion in equilibrium, the path needn't pass through that form, though a guest that starts there has to get out of it first. The guest may take a host atom's site while that atom stays beside it (within 3.3 Å for the lowest form, unless the path has a lower one, and about 4.7 Å on the way, or 0.3 Å more in the larger cell). It leaves out the energy to form the defect, and any trapping at others. That path is r²SCAN's, for travel in all three dimensions, to within about 0.05 eV. A rough first look in r²SCAN tried the charges +4, +2 and 0, and set aside +4, for which it had no lowest form that held its carriers. This one was taken as the lowest of the rest over part of the gap. It needn't be the stable one at a given Fermi level.", "in_every_method": "The structures are r²SCAN's, in fixed supercells on the host's r²SCAN lattice, and the other methods' values are at those. A method shares the doubts of those that it builds on. There is no zero-point, thermal or spin–orbit term, and the two functionals have no added dispersion term. The values are for supercells with no spin polarisation, and a state with opposite moments on two parts of the defect can be lower.", "check_against_measurements": "The measured barriers were of guests and vacancies, mostly in silicon, all under 2.1 eV, and none of a halogen. RPA+ and CCSD(T) came no nearer than r²SCAN. The search can miss a lower form or path, which no later method would mend, and a measured barrier can include trapping or be along a harder direction.", "methods": [{"method": "r²SCAN", "program": "dft", "how": "Plane-wave PAW DFT, on the host's r²SCAN lattice, with the supercell fixed and all atoms free. Forms were relaxed from many starts and joined by climbing-image elastic bands, in r²SCAN at 420 eV, in 64 sites with 2×2×2 k-points. The search then went on from its low forms and hops in 216 sites with one mean-value k-point. In all it took 167 relaxations and 157 bands in r²SCAN. r²SCAN's barrier is from single points on the deciding structures, at 520 eV with 2×2×2 k-points. Those runs were made earlier, and aren't among the times below.", "known_error": "It missed 20 measured barriers in covalent semiconductors by 0.11 eV on average (at worst 0.75 too low).", "barrier_eV": 1.08}, {"method": "HSE06", "program": "dft", "how": "r²SCAN's value, plus the change from r²SCAN to HSE06 in self-consistent single points, in 64 sites at 520 eV with 2×2×2 k-points.", "known_error": "It missed 20 measured barriers in covalent semiconductors by 0.14 eV on average (at worst 0.76 too low).", "barrier_eV": 1.09}, {"method": "RPA+ on r²SCAN's orbitals", "program": "dft", "how": "r²SCAN's value, plus the change from r²SCAN to exact exchange with random-phase correlation and a local short-range correction, evaluated once on r²SCAN's orbitals. That is for the whole cell of 64 sites at 500 eV, without the cores' correlation, at the one k-point (½, ½, 0).", "known_error": "It missed 19 measured barriers in covalent semiconductors by 0.11 eV on average (at worst 0.78 too low). Another k-point moved its change by up to 0.24 eV in a test with a small gap, and by 0.03 or less in four others.", "barrier_eV": 1.06, "each_run_with_its_scf": ["20.2 minutes on 32 vCPUs, with 18 GiB", "26.0 minutes on 32 vCPUs, with 18 GiB"]}, {"method": "RPA+ on HSE06's orbitals", "program": "dft", "how": "HSE06's value, plus the change from HSE06 to exact exchange with random-phase correlation and a local short-range correction, evaluated once on HSE06's orbitals. That is for the whole cell of 64 sites at 500 eV, without the cores' correlation, at the one k-point (½, ½, 0).", "known_error": "It missed 20 measured barriers in covalent semiconductors by 0.11 eV on average (at worst 0.77 too low). Other k-points moved its change by up to 0.05 eV in five hops in Si and Ge.", "barrier_eV": 1.06, "each_run_with_its_scf": ["24.7 minutes on 32 vCPUs, with 24 GiB", "16.3 minutes on 32 vCPUs, with 24 GiB"]}, {"method": "CCSD(T) embedded in RPA+", "program": "dft", "how": "The value in RPA+ on HSE06's orbitals, plus the change when coupled cluster with singles, doubles and perturbative triples replaces it for 80 electrons on and around 1 Sn, 4 Ga and 3 P, in the same cell and at the same k-point. It keeps about 8 to 11 virtual natural orbitals for each occupied one, with an MP2 correction for more. The rest of the crystal stays in RPA+.", "known_error": "It missed 20 measured barriers in covalent semiconductors by 0.11 eV on average (at worst 0.73 too low). A larger region or more virtual orbitals moved it by up to 0.03 eV in five simple closed-shell hops.", "doubts": ["Some of these results are doubtful; see the notes after them."], "barrier_eV": 1.06, "each_run_with_its_scf_and_rpa": ["71.0 minutes on 32 vCPUs, with 43 GiB", "112.6 minutes on 60 vCPUs, with 52 GiB"], "notes_on_the_results": {"doubts": ["The region's orbitals weren't clearly set apart from the rest in both structures, so the two regions may not be alike."]}}], "warnings_in_those_runs": {"correlation_precision": "With these settings, the correlated method runs partly below double precision."}, "structures": {"about": "r²SCAN's places in the smaller cell, in Å, of the atoms near the change, at the minimum and then at the saddle, where like atoms are paired by nearness. The saddle needn't lie beside the minimum, so the arrows needn't show a single hop, and an atom's periodic image may be nearer to the guest than the place that is shown. A star marks CCSD(T)'s region.", "unit_cell_ang": [[5.451, 0.0, 0.0], [0.0, 5.451, 0.0], [0.0, 0.0, 5.451]], "supercell_ang": [[0.0, 0.0, 10.902], [10.902, 0.0, 0.0], [0.0, 10.902, 0.0]], "atoms": ["Sn* 0.00 0.00 0.00 → 0.34 -0.37 0.06", "Ga* -1.28 1.15 -2.30 → -0.41 1.07 -1.88", "P* -2.31 0.97 -0.36 → -2.36 0.88 -0.78", "P* 0.11 2.77 -2.98 → 0.16 2.88 -3.03", "P* -2.79 -0.29 -3.20 → -2.91 -0.04 -2.79", "Ga* 1.34 -1.43 -1.66 → 1.63 -1.67 -1.60", "Ga* 1.47 1.49 1.37 → 1.47 1.46 1.36", "Ga* -1.44 -1.53 1.40 → -1.53 -1.46 1.33", "Ga 1.42 1.30 -4.27 → 1.45 1.34 -4.27"]}, "run_times": ["r²SCAN single point, in the DFT code, 2 runs (65 atoms): 15 s each on 16 vCPUs (AMD EPYC).", "HSE06 single point, in the DFT code, 2 runs (65 atoms): 128 to 129 s each on 16 vCPUs (AMD EPYC).", "RPA+ single point on r²SCAN's orbitals, in the DFT code, 2 runs (65 atoms): 1,216 to 1,562 s each on 32 vCPUs (Intel Xeon).", "RPA+ single point on HSE06's orbitals, in the DFT code, 2 runs (65 atoms): 980 to 1,482 s each on 32 vCPUs (AMD EPYC, Intel Xeon).", "CCSD(T) within RPA+ single point on HSE06's orbitals, in the DFT code (65 atoms): 4,261 s on 32 vCPUs (AMD EPYC).", "CCSD(T) within RPA+ single point on HSE06's orbitals, in the DFT code, with no result (65 atoms): 2,113 s on 32 vCPUs (AMD EPYC).", "CCSD(T) within RPA+ single point on HSE06's orbitals, in the DFT code (65 atoms): 6,756 s on 60 vCPUs (Intel Xeon)."]}